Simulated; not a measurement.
{"property": "how strain changes a point defect's energies", "host": "zinc-blende AlAs", "formula": "AlAs", "defect": "C on a site of As paired with Si on a site of Al", "symbol": "C_As–Si_Al", "method": "Plane-wave PAW DFT, in a supercell of 256 sites with one k-point away from Γ, Gaussian smearing of 0.01 eV and no symmetry, at 0 K and without vibrations, dispersion or spin–orbit coupling. Each charge starts from its own lowest site, structure and spin, which a search of many sites, rebonded shapes and random moves had found in r²SCAN and HSE06, without strain and with an older build. HSE06 relaxed the atoms to 0.005 eV/Å without strain, and to 0.01 at each strain of the series. DD-r²SCAN and r²SCAN each moved the atoms again, without strain. Each method has its own lattice and elastic constants, and its cutoff's middle is 390 eV in HSE06, 450 eV in DD-r²SCAN and 450 eV in r²SCAN. DD-r²SCAN is a dielectric-dependent global hybrid on r²SCAN, whose 12.1% of exact exchange is the inverse of r²SCAN's optical permittivity. G₀W₀ gives only the slope of the host's gap, on r²SCAN's orbitals and lattice and among 6×6×6 k-points. Each relaxed cell was searched for lower electronic states. A strained one starts from the unstrained structure and magnetic order, so another form may come lower under strain. Dipoles come from the stress less the perfect supercell's, averaged over the defect's own symmetry.", "known_error": "Against measurements, and as a share of their mean size, HSE06 missed the volumes of 12 dopants in Si, Ge, GaAs and diamond by 20% on average, the pressure shifts of 16 levels in Si, Ge, GaAs and InP by 19%, and the traceless dipoles of 6 defects in Si and diamond by 26%, with every clear sign right. Most of those levels' shifts are largely the band's own. No other host was checked, and so no oxide or nitride.", "definitions": "Strain and stress are positive in tension. The conventional cell's a lies along x and its b in the plane of x and y, and tensors are listed as xx, yy, zz, yz, xz and xy. The elastic dipole is minus the formation energy's slope in the strain, with the atoms' chemical potentials fixed. The relaxation volume is that energy's slope in the pressure, where 1 Å³ is 6.24 meV/GPa. It's the crystal's change of volume at a fixed number of sites. An atom's listed neighbours are only its nearest, and may leave out bonds that are over about a tenth longer. Under biaxial strain the crystal is a film on the named plane with a free face, and under uniaxial stress a bar along the named direction with free sides, both by linear elasticity. Slopes are for the printed orientation under each equivalent plane or direction. The series takes at each sign the one that lowers the energy most, as if the defect could turn.", "notes": [], "host_crystal": {"space_group": "F-43m", "a_b_c_Å": {"HSE06": [5.683, 5.683, 5.683], "DD-r²SCAN": [5.668, 5.668, 5.668], "r²SCAN": [5.679, 5.679, 5.679]}, "volume_per_atom_Å3": {"HSE06": 22.94, "DD-r²SCAN": 22.76, "r²SCAN": 22.89}, "bulk_modulus_GPa": {"HSE06": 76, "DD-r²SCAN": 78, "r²SCAN": 76}, "elastic_constants_in_HSE06_GPa": {"C11": 116, "C12": 55, "C44": 57}, "band_gap_eV": {"HSE06": 2.09, "DD-r²SCAN": 2.34, "r²SCAN": 1.81}, "gap_under_pressure_meV_per_GPa": {"HSE06": -21.4, "DD-r²SCAN": -18.2, "r²SCAN": -19.6, "G₀W₀": -13.2}}, "states": [{"charge": 0, "net_spin_μB": 0, "structure_in_HSE06": {"point_group_within_0.04_Å": "3m", "in_words": "One Si has 1 C at 1.90 Å and 3 As at 2.45 Å, and lies 0.41 Å from a site of Al, which in the perfect crystal has 4 neighbours at a mean 2.46 Å. One C has 1 Si at 1.90 Å and 3 Al at 2.08 Å, and lies 0.15 Å from a site of As, which in the perfect crystal has 4 neighbours at a mean 2.46 Å. The host's other largest moves are Al by 0.44 Å, Al by 0.44 Å and Al by 0.44 Å.", "nearest_atoms_Å": ["Si -0.55 -0.55 0.55", "C 0.55 0.55 -0.55", "Al -0.58 1.78 -1.78", "Al 1.78 1.78 0.58", "Al 1.78 -0.58 -1.78", "As -2.08 0.60 2.08", "As -2.08 -2.08 -0.60", "As 0.60 -2.08 2.08"]}, "Bader_charges_and_volumes_in_HSE06": "Si +1.66 e and 11.9 Å³; C -2.78 e and 25.4 Å³; the perfect host's Al +2.07 e and 7.4 Å³; the perfect host's As -2.07 e and 38.5 Å³", "elastic_dipole_eV": {"HSE06": [-16.8, -16.8, -16.8, 0.5, 0.5, -0.5], "DD-r²SCAN": [-16.9, -16.9, -16.9, 0.5, 0.5, -0.5], "r²SCAN": [-16.3, -16.3, -16.3, 0.5, 0.5, -0.5]}, "relaxation_volume_Å3": {"HSE06": -35.7, "DD-r²SCAN": -34.6, "r²SCAN": -34.6}, "slopes_of_the_formation_energy": {"meV_per_%_of_biaxial_strain": {"(0 0 1), (0 1 0), (1 0 0)": {"HSE06": 177, "DD-r²SCAN": 177, "r²SCAN": 172}}, "meV_per_%_of_strain_under_uniaxial_stress": {"[1 1 0], [1 0 -1], [0 1 -1]": {"HSE06": 91, "DD-r²SCAN": 92, "r²SCAN": 89}, "[1 -1 0], [0 1 1], [1 0 1]": {"HSE06": 82, "DD-r²SCAN": 82, "r²SCAN": 80}}}}], "agreement_of_the_methods": "Each of the defect's volumes and slopes has 3 methods. Of the 4 that aren't close to zero, they agree on every sign, and their range is a median 3% of the largest size.", "series_in_HSE06": {"hydrostatic_pressure": {"volume_change_%": [-1.5, 0.0, 1.5], "pressure_GPa": [1.17, 0.0, -1.1], "band_gap_eV": [2.066, 2.091, 2.114], "charge_0": {"change_in_formation_energy_meV": [-257, 0, 248], "mean_distance_from_Si_to_its_1_nearest_C_Å": [1.893, 1.901, 1.908], "mean_distance_from_C_to_its_1_nearest_Si_Å": [1.893, 1.901, 1.908]}}, "biaxial_strain_on_(0 0 1)_unless_another_is_named": {"strain_%": [-2.0, -1.0, 0.0, 1.0, 2.0], "stress_GPa": [-2.53, -1.23, 0.0, 1.15, 2.24], "volume_change_per_unit_strain": 1.05, "band_gap_eV": [1.918, 2.006, 2.091, 1.98, 1.877], "charge_0": {"change_in_formation_energy_meV": [-359, -178, 0, 175, 348], "mean_distance_from_Si_to_its_1_nearest_C_Å": [1.889, 1.895, 1.901, 1.905, 1.91], "mean_distance_from_C_to_its_1_nearest_Si_Å": [1.889, 1.895, 1.901, 1.905, 1.91]}}, "uniaxial_stress_along_[1 1 0]_unless_another_is_named": {"strain_%": [-1.0, 0.0, 1.0], "stress_GPa": [-1.19, 0.0, 1.14], "volume_change_per_unit_strain": 0.51, "band_gap_eV": [2.005, 2.091, 2.03], "charge_0": {"direction": ["[1 1 0]", null, "[1 -1 0]"], "change_in_formation_energy_meV": [-92, 0, 81], "mean_distance_from_Si_to_its_1_nearest_C_Å": [1.896, 1.901, 1.901], "mean_distance_from_C_to_its_1_nearest_Si_Å": [1.896, 1.901, 1.901]}}}, "run_times": ["HSE06 relaxation and search for lower states of the perfect supercell, in the DFT code (256 atoms): 62 s on one H200.", "HSE06 relaxation and search for lower states, in the DFT code (256 atoms): 70 s on one H100.", "HSE06 relaxations and searches for lower states under strain of the perfect supercell, in the DFT code, 3 runs (256 atoms): 112 to 215 s each on one H200.", "HSE06 relaxations and searches for lower states under strain of the perfect supercell, in the DFT code (256 atoms): 128 s on one H100.", "HSE06 relaxations and searches for lower states under strain, in the DFT code (256 atoms): 490 s on one H100.", "DD-r²SCAN relaxation and search for lower states of the perfect supercell, in the DFT code (256 atoms): 93 s on one H100.", "DD-r²SCAN relaxation and search for lower states, in the DFT code (256 atoms): 97 s on one H100.", "r²SCAN relaxation and search for lower states of the perfect supercell, in the DFT code (256 atoms): 180 s on 32 vCPUs (AMD EPYC).", "r²SCAN relaxation and search for lower states, in the DFT code (256 atoms): 298 s on 32 vCPUs (AMD EPYC 9755)."]}